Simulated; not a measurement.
{"subject": "a clean grain boundary", "material": "C (diamond)", "boundary": "Σ9 (114)[1-10] symmetric tilt boundary", "method": "Plane-wave PAW DFT in our DFT code, at 0 K, without vibrations or spin–orbit coupling. The cell is a periodic bicrystal of 192 atoms, with two equivalent boundaries about 10 Å apart. r²SCAN relaxed its atoms (to 0.01 eV/Å, from a shaken start in place of the program's test for saddles) and its third vector, with the other two held at r²SCAN's bulk lattice. The boundary's energy is the bicrystal's excess over the perfect crystal, on the same k-points in the plane. The work of separation is the energy to part one boundary into two faces in the same repeat, so it has no plastic work and no larger reconstruction. The faces are as the cut leaves them, and may keep part of the boundary. They may also be rough, or rebuild within that repeat as they relax. r²SCAN relaxed the faces on a coarser mesh, and their energy is on the bicrystal's. The values in HSE06 and PBEsol are single points on r²SCAN's structures, scaled evenly to each method's own bulk volume. The bicrystal's mesh has 7 k-points (5 in HSE06), a Gaussian smearing of 0.01 eV is extrapolated to none, and the smooth cutoff's middle is 450 eV in r²SCAN, 390 eV in HSE06 and 450 eV in PBEsol. The search for lower electronic states was on for these energies.", "search": "Potentials only proposed the structures. 3,377 trials, many with annealing, varied the grains' slide and the boundary's number of atoms, in repeats of up to 2 coincidence cells. Most ran on Tersoff's and Kumagai's potentials for silicon, scaled to this lattice, and the learned potential PET-MAD ranked the best. The first two searches, which were independent, did not end on the same energy. No other form came close on the potential, and r²SCAN relaxed this one. The cut is the weakest that the potential found in 815 trials, in the boundary's own repeat and a larger one. It tried flat and wavy cuts, and others from annealing which side each atom goes to, on a fitted count of broken bonds.", "lab_check": "Our energies of semiconductors' boundaries have no lab check, as we found no usable measurement in Si or Ge.", "our_tests": "These are of samples from all our crystals. Of 62 boundaries searched again, about three times as long and from other seeds, 4 fell by 3 to 5% in energy and no other by over 1%. In 30, grains 1.7 times as thick changed the energy by 1.3% on average (at most 6.5%), and the excess volume by 0.03 Å (10% of its mean). Relaxing 13 again, with no symmetry and the program's own tolerances and test for saddles, left 12 within 0.5%, while one grain of the other transformed. On six, VASP's r²SCAN was within 3% of our DFT code's in the work of separation, and in the energy within 4%, or 0.003 J/m² for a twin of 0.02.", "doubts": ["Its work of separation is an upper bound, as a larger repeat or a further search may find a weaker cut.", "Some of these results are doubtful; see the notes after them."], "geometry": {"relation": "The upper grain is the lower one turned by 180° about the boundary's normal.", "disorientation_deg": 38.9, "lower_grain's_directions": {"x": "[1-10]", "y": "[22-1]"}, "r²SCAN_lattice_constants_A": [3.56, 3.56, 3.56], "in_series": ["symmetric tilt about [1-10], at 38.9° (the tilt angle, which is 0° on (001))", "the misorientation of the (114) twin, on other planes through [1-10], at 0° (the plane's inclination to (114))"]}, "boundary_energy_J_m2": {"r²SCAN": 2.494, "HSE06": 2.504, "PBEsol": 2.365}, "work_of_separation_J_m2": {"r²SCAN": 6.99, "HSE06": 7.82, "PBEsol": 7.63}, "agreement": "The methods agree on the sign of the boundary's energy, and span 6% of r²SCAN's value. The methods agree on the sign of the work of separation, and span 12% of r²SCAN's value.", "r²SCAN_plain_faces": {"about": "r²SCAN relaxed the perfect crystal's slab, 14 Å thick or more and in its smallest repeat, at the flat cut on this plane that the potential found weakest. Where the grains' planes differ, it's the mean of their two slabs. They weren't rebuilt, and here lie well above the faces that the boundary's own cut leaves. The work to those faces is the work of that cleaving less the boundary's energy.", "work_of_cleaving_the_perfect_crystal_J_m2": 13.32, "work_of_separation_to_those_faces_J_m2": 10.83}, "r²SCAN_form": {"about": "A bond joins atoms within 1.93 Å. An atom is disturbed if its nearest shells, of twelve or more atoms, lie, as a root mean square, over a tenth of the shortest bond from their places in either grain. A hole's radius is the distance from its middle to the nearest nucleus. Counts are for one boundary.", "excess_volume_A3_per_A2": 0.3, "repeat_in_coincidence_cells": 2, "repeat's_area_A2": 53.8, "the_boundary's_plane_is": "no mirror or glide plane", "disturbed_atoms_per_nm2": 126.5, "net_bonds_missing_per_nm2": 0.0, "bonds_cut_in_separation_per_nm2": 22.3, "shortest_distances_A": {"bicrystal": {"C–C": 1.49}, "bulk": {"C–C": 1.54}}, "roomiest_hole's_radius_A": {"bicrystal": 1.92, "bulk": 1.54}}, "r²SCAN_sites": {"about": "The 12 most disturbed of the boundary's unlike sites, and then the bulk's.", "columns": ["element", "height_over_the_boundary_A", "in_each_repeat", "bonds", "shortest_bond_A", "mean_bond_A", "voronoi_volume_A3", "bader_charge_e"], "rows": [["C", 0.03, 1, 4, 1.53, 1.58, 6.3, 0.03], ["C", 0.14, 1, 4, 1.54, 1.56, 6.0, 0.02], ["C", -1.21, 1, 4, 1.5, 1.54, 5.7, 0.02], ["C", -1.17, 1, 4, 1.55, 1.56, 5.9, 0.01], ["C", -0.35, 1, 4, 1.54, 1.56, 6.0, 0.0], ["C", -0.41, 1, 4, 1.55, 1.58, 6.3, 0.0], ["C", 0.17, 1, 4, 1.5, 1.53, 5.8, 0.0], ["C", 0.16, 1, 4, 1.51, 1.54, 6.0, 0.0], ["C", 0.06, 1, 4, 1.54, 1.55, 5.8, 0.0], ["C", -0.36, 1, 4, 1.53, 1.56, 6.0, 0.02], ["C", -0.52, 1, 4, 1.54, 1.56, 6.1, 0.0], ["C", -1.24, 1, 4, 1.54, 1.56, 6.0, -0.01], ["C", "bulk", null, 4, 1.54, 1.54, 5.6, 0.0]]}, "band_edges_eV": {"about": "The bicrystal's levels are of its sampled k-points alone, which can miss their extremes by tenths of an eV, and a level within about 0.05 eV of an edge can't be told from it. The grains' edges are the perfect crystal's, aligned by the potentials at the atoms in their middles, and where the grains differ, the edge nearer to midgap is taken, and their offset alone narrows the cell's gap. A level beyond its edge, or a gap wider than the crystal's, comes from that sampling or the thin grains, and means only that no level was found in the gap there.", "r²SCAN": {"gap": 4.41, "the_perfect_crystal's_gap": 4.36, "highest_filled_level_over_the_valence_edge": -0.45, "lowest_empty_level_over_the_conduction_edge": -0.4}, "HSE06": {"gap": 5.46, "the_perfect_crystal's_gap": 5.36, "highest_filled_level_over_the_valence_edge": -0.46, "lowest_empty_level_over_the_conduction_edge": -0.36}, "PBEsol": {"gap": 4.08, "the_perfect_crystal's_gap": 4.04, "highest_filled_level_over_the_valence_edge": -0.42, "lowest_empty_level_over_the_conduction_edge": -0.38}}, "r²SCAN_structure": {"about": "The relaxed bicrystal, in Cartesian Å. One boundary lies at z = 10.37, and the other at about 0.", "cell": [[5.035, 0.0, 0.0], [2.517, 10.68, 0.0], [0.0, 0.0, 20.737]], "atoms": ["C 5.04 8.70 0.01", "C 3.77 6.01 0.02", "C 1.29 0.27 0.03", "C 2.51 8.74 0.06", "C 6.30 5.94 0.12", "C 2.52 2.52 0.13", "C 5.03 2.50 0.13", "C 3.74 0.29 0.14", "C 5.00 5.08 0.16", "C 2.55 5.08 0.17", "C 3.78 8.45 0.87", "C 6.28 8.43 0.88", "C 3.77 6.99 1.31", "C 6.29 6.96 1.33", "C 4.62 4.43 1.47", "C 2.93 4.44 1.47", "C 2.55 2.97 1.62", "C 4.99 2.96 1.62", "C 1.66 0.12 1.62", "C 3.36 0.12 1.65", "C 3.82 9.37 2.10", "C 6.23 9.36 2.11", "C 2.52 6.73 2.17", "C 5.02 6.72 2.18", "C 1.26 2.63 2.42", "C 3.76 2.53 2.45", "C 2.56 5.29 2.64", "C 4.98 5.28 2.64", "C 1.28 1.10 2.82", "C 3.73 1.06 2.85", "C 2.51 9.13 2.93", "C 5.03 9.05 2.99", "C 1.26 4.95 3.38", "C 2.51 7.65 3.40", "C 5.02 7.61 3.43", "C 3.77 4.99 3.50", "C 5.03 0.78 3.67", "C 1.26 3.46 3.74", "C 2.50 0.81 3.76", "C 3.76 3.45 3.77", "C 2.51 10.01 4.18", "C 5.02 9.99 4.22", "C 6.29 7.33 4.25", "C 3.76 7.34 4.26", "C 5.03 3.15 4.56", "C 2.51 3.16 4.61", "C 6.29 5.85 4.65", "C 3.76 5.86 4.70", "C 5.03 1.67 4.97", "C 2.51 1.68 5.02", "C 3.76 9.71 5.05", "C 6.29 9.71 5.08", "C 5.03 5.56 5.47", "C 2.51 5.55 5.51", "C 3.76 8.23 5.51", "C 6.29 8.23 5.51", "C 5.03 4.04 5.79", "C 1.24 1.39 5.83", "C 3.77 1.38 5.86", "C 2.51 4.07 5.90", "C 3.76 10.58 6.29", "C 5.03 7.95 6.35", "C 6.29 10.61 6.37", "C 2.51 7.92 6.37", "C 1.20 3.77 6.66", "C 3.82 3.74 6.68", "C 5.03 6.46 6.72", "C 2.51 6.38 6.77", "C 1.23 2.34 7.05", "C 3.78 2.25 7.11", "C 4.99 10.32 7.20", "C 2.55 10.31 7.21", "C 3.80 6.09 7.58", "C 6.25 6.10 7.58", "C 5.02 8.85 7.65", "C 2.52 8.84 7.65", "C 4.18 4.61 7.89", "C 5.88 4.62 7.90", "C 2.46 2.04 7.90", "C 5.07 2.00 7.94", "C 2.10 0.61 8.36", "C 0.40 0.59 8.40", "C 6.29 8.51 8.47", "C 3.78 8.50 8.47", "C 3.78 6.99 8.78", "C 6.28 6.99 8.78", "C 2.50 2.97 9.13", "C 3.81 3.82 9.16", "C 1.22 3.86 9.19", "C 5.04 2.88 9.22", "C 2.52 6.84 9.62", "C 5.03 6.84 9.63", "C 2.48 0.47 9.85", "C 5.07 0.44 9.95", "C 6.29 8.92 10.01", "C 3.78 8.92 10.02", "C 2.51 1.98 10.38", "C 3.78 4.67 10.39", "C 6.26 10.41 10.40", "C 5.04 1.94 10.43", "C 1.25 4.74 10.49", "C 5.03 8.16 10.50", "C 2.52 8.18 10.50", "C 3.81 10.39 10.50", "C 2.55 5.60 10.53", "C 5.00 5.60 10.54", "C 3.77 2.23 11.24", "C 1.28 2.25 11.25", "C 3.78 3.69 11.68", "C 1.26 3.72 11.70", "C 2.93 6.25 11.84", "C 4.62 6.24 11.84", "C 5.00 7.71 11.98", "C 2.56 7.72 11.99", "C 5.90 10.56 11.99", "C 4.19 10.56 12.02", "C 3.74 1.31 12.47", "C 1.32 1.32 12.48", "C 5.03 3.95 12.54", "C 2.53 3.96 12.55", "C 6.29 8.05 12.79", "C 3.79 8.15 12.82", "C 4.99 5.39 13.00", "C 2.57 5.40 13.01", "C 6.27 9.58 13.19", "C 3.83 9.62 13.22", "C 5.05 1.55 13.30", "C 2.53 1.63 13.36", "C 6.29 5.73 13.75", "C 5.04 3.03 13.76", "C 2.53 3.07 13.80", "C 3.79 5.69 13.87", "C 2.53 9.90 14.04", "C 6.29 7.22 14.11", "C 5.05 9.87 14.13", "C 3.79 7.23 14.14", "C 5.04 0.67 14.55", "C 2.53 0.69 14.59", "C 1.26 3.35 14.62", "C 3.79 3.34 14.63", "C 2.52 7.53 14.93", "C 5.04 7.52 14.98", "C 1.26 4.83 15.02", "C 3.79 4.82 15.07", "C 2.53 9.01 15.34", "C 5.05 9.00 15.38", "C 3.79 0.97 15.42", "C 1.26 0.97 15.45", "C 2.52 5.12 15.84", "C 5.04 5.13 15.87", "C 3.79 2.45 15.88", "C 1.26 2.45 15.88", "C 2.53 6.64 16.16", "C 6.31 9.29 16.20", "C 3.78 9.30 16.23", "C 5.04 6.61 16.26", "C 3.79 0.10 16.66", "C 2.52 2.73 16.72", "C 1.26 0.07 16.74", "C 5.04 2.76 16.74", "C 6.35 6.91 17.03", "C 3.73 6.94 17.05", "C 2.52 4.22 17.09", "C 5.05 4.30 17.14", "C 6.32 8.34 17.42", "C 3.77 8.43 17.47", "C 2.56 0.36 17.57", "C 5.01 0.37 17.58", "C 3.75 4.59 17.95", "C 1.30 4.58 17.95", "C 2.53 1.83 18.02", "C 5.03 1.84 18.02", "C 3.37 6.07 18.26", "C 1.67 6.06 18.27", "C 5.10 8.64 18.27", "C 2.48 8.68 18.31", "C 5.45 10.07 18.73", "C 7.15 10.09 18.76", "C 1.26 2.17 18.84", "C 3.78 2.18 18.84", "C 3.77 3.69 19.15", "C 1.27 3.69 19.15", "C 5.05 7.71 19.50", "C 3.74 6.86 19.52", "C 6.33 6.82 19.56", "C 2.51 7.80 19.59", "C 5.04 3.84 19.99", "C 2.52 3.84 20.00", "C 5.07 10.21 20.21", "C 2.48 10.24 20.32", "C 1.27 1.76 20.37", "C 3.77 1.76 20.39"]}, "notes_on_the_results": {"doubts": ["Few or none of the search's random starts led straight to this form, so a lower one may well exist.", "The boundaries' dipoles leave a field in the grains, of about 0.1 V across one, which shifts this cell's levels.", "In r²SCAN, HSE06 and PBEsol the cleaved cell is spin-polarised."]}, "run_times": ["search for the boundary's low forms, on Tersoff's potential for silicon (in LAMMPS) and the learned potential PET-MAD, 2 runs: 1,010 to 1,366 s each on 16 vCPUs (AMD EPYC, Intel Xeon).", "search for the boundary's low forms, on Kumagai's potential for silicon (in LAMMPS) and the learned potential PET-MAD, 2 runs: 1,098 to 1,448 s each on 16 vCPUs (AMD EPYC).", "r²SCAN relaxation of the bulk, in our DFT code (2 atoms): 4 s on 16 vCPUs (AMD EPYC).", "r²SCAN relaxation of one form of the boundary, with single points of it and of the perfect crystal, in our DFT code (192 atoms): 224 s on 16 vCPUs (Intel Xeon).", "r²SCAN single points of the bicrystal and the perfect crystal, in our DFT code (192 atoms): 17 s on one H100.", "search for the weakest cut, on the learned potential PET-MAD, 2 runs (192 to 384 atoms): 169 to 674 s each on 16 vCPUs (AMD EPYC, Intel Xeon).", "r²SCAN relaxation and single point of the cleaved cell, in our DFT code, 4 runs (68 to 192 atoms): 38 to 94 s each on one H100.", "search for the weakest cut, by annealing on broken bonds and then on the learned potential PET-MAD, 2 runs (192 to 384 atoms): 430 to 1,160 s each on 16 vCPUs (AMD EPYC).", "HSE06 relaxation of the bulk, in our DFT code (2 atoms): 16 s on 16 vCPUs (AMD EPYC).", "HSE06 single points of the bicrystal and the perfect crystal, in our DFT code (192 atoms): 35 s on one H100.", "HSE06 single point of the cleaved cell, in our DFT code (192 atoms): 80 s on one H100.", "PBEsol relaxation of the bulk, in our DFT code (2 atoms): 5 s on 16 vCPUs (AMD EPYC).", "PBEsol single points of the bicrystal and the perfect crystal, in our DFT code (192 atoms): 9 s on one H100.", "PBEsol single point of the cleaved cell, in our DFT code (192 atoms): 25 s on one H100.", "search for the perfect crystal's weakest flat cut, on the learned potential PET-MAD (68 atoms): 29 s on 8 vCPUs (AMD EPYC)."]}